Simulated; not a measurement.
{"material": "F-43m BeSe(100) on P3₁21 Te(10-10)", "family": "junctions of semiconductors and insulators", "design": {"substrate": "Te", "film": "BeSe", "fit": 1}, "method": "One abrupt interface between two stoichiometric slabs in vacuum, at 0 K, with the film strained to the substrate. Indices are on the axes of each space group's standard setting. Each crystal was relaxed beforehand in r²SCAN+rVV10 in VASP. The learned potential PET-MAD ranked its faces and endings, and with D3 chose the arrangement, and but for magnetic metals and some other magnets set the film's thinning and inner displacements and each slab's far face, which DFT holds as they are. r²SCAN+rVV10 in our DFT code (PAW, 480 eV, dipole correction) relaxed up to 6 Å on each side of the interface, and the same atoms of each slab alone, for up to three pairs of endings. The values are those of the pair with the highest work of separation less the cost of its two cuts, which is the potential's less what the bare slabs gain in DFT. Band edges are those of the unstrained bulk crystals in HSE06, plus any spin–orbit shift from r²SCAN in VASP, lined up by the atoms' potentials in each slab's middle, and followed to the interface along any field there.", "check_against_measurements": {"summary": "The valence offsets were compared with published measurements on 103 pairs, whatever face was measured, and the conduction offsets on 40, many of them derived from measured gaps. They were 0.91 and 0.93 eV off (root mean square). Half of the valence offsets were within 0.38 eV, but 19 missed by over 1 eV, and the worst by 3.9 eV. Sorted afterwards, those with a face that is said to be made neutral by a partly filled plane, or with a warning of a field, did no better than predicting no change, and those with a gap of over 6 eV were about 1.2 eV off. The work and the dipole are unchecked. About a fifth of the library was added after this comparison: most of its magnets, ordered alloys and semimetals, every crystal of over 24 atoms, and those with Pr, Nd or a noble gas.", "properties": {"valence offset": {"bar": "missed, with a mean error in a change of 0.92 eV, against a bar of 0.35 and 1.76 for predicting no change", "least_change_taken_as_resolved": "0.95 eV"}, "conduction offset": {"bar": "missed, with a mean error in a change of 0.70 eV, against a bar of 0.35 and 1.42 for predicting no change", "least_change_taken_as_resolved": "0.95 eV"}}}, "known_limit": "Our DFT code often warns that a k-mesh, which is shifted off Γ, lacks the crystal's symmetry. For 107 bulk crystals with that warning, the HSE06 gaps were within 0.1 eV of VASP's. Its effect on the slabs is untested.", "warnings": ["Nothing tests how far the two crystals would react in time, or whether this interface could be grown. Other faces, endings or oxygen contents can give very different values."], "caution": "Some of these results are doubtful; see the notes after them.", "substrate": {"formula": "Te", "space_group": "P3_121", "lattice_lengths_A": [4.467, 4.467, 5.95], "face": "(10-10)", "cells_in_the_ending": 1, "outer_planes_before_relaxing": "Te, Te at 1.0 Å, Te at 2.1 Å", "hse06_gap_eV": 0.41, "r2scan_rvv10_gap_without_spin_orbit_coupling_eV": 0.34, "spin_orbit_coupling_included": true, "bare_ionisation_energy_eV": 4.7, "bare_electron_affinity_eV": 4.29}, "film": {"formula": "BeSe", "space_group": "F-43m", "lattice_lengths_A": [5.156, 5.156, 5.156], "face": "(100)", "cells_in_the_ending": 2, "outer_planes_before_relaxing": "Be, Se₂ at 1.3 Å, Be₂ at 2.6 Å", "on_the_relaxed_bare_face": "each element's outermost atom lies at a depth of 0.0 Å for Be and 0.2 Å for Se", "note": "The lattice lengths are the unstrained crystal's, and the bare levels the strained film's.", "hse06_gap_eV": 3.34, "r2scan_rvv10_gap_without_spin_orbit_coupling_eV": 3.06, "spin_orbit_coupling_included": true, "bare_ionisation_energy_eV": 6.0, "bare_electron_affinity_eV": 2.67}, "fit": "12 cells of BeSe(100) on 6 of Te(10-10), with [011] along [1-21-3], in 159.5 Å² and 276 atoms; the film is strained by +3.5% and −3.4% in the plane and +0.2% along its normal", "values": {"valence_offset_eV": -0.31, "conduction_offset_eV": 2.61, "work_of_separation_J_per_m2": 0.34, "shortest_distance_across_A": 2.51, "interface_dipole_eV": 0.99, "alignment": "straddling (type I), with the lower conduction edge in Te and the higher valence edge in Te"}, "standard_errors": {}, "definitions": {"valence_offset_eV": "The film's valence edge less the substrate's.", "conduction_offset_eV": "The film's conduction edge less the substrate's.", "work_of_separation_J_per_m2": "The energy to part the interface into two relaxed slabs, with the film still strained.", "shortest_distance_across_A": "The shortest distance between an atom of the substrate and one of the film.", "interface_dipole_eV": "How far joining raises the film's levels against the substrate's, from where a common vacuum level puts them."}, "search": ["the learned potential PET-MAD, with D3's dispersion, relaxed 32 placings of 2 pairs of endings, and has a work of separation of 0.43 J/m² for this one", "Te ends, before relaxing and in one cell of its face, in Te, Te at 1.0 Å, Te at 2.1 Å", "BeSe(100) is made neutral by a partly filled outer plane, and ends, before relaxing and in 2 cells of its face, in Be, Se₂ at 1.3 Å, Be₂ at 2.6 Å"], "other_endings": ["in the same DFT with BeSe ending in Se, Be₂ at 1.3 Å, Se₂ at 2.6 Å, which ranks 0.29 J/m² behind: valence offset −2.80 eV, conduction offset +0.12 eV, dipole +0.14 eV and work of separation 0.16 J/m², with a bare ionisation energy of 7.63 eV for BeSe and Se–Te nearest across (its joined cell's furthest atom, of Be, moved 0.52 Å; less sure, for next to no gap in the joined cell)"], "bonding": "shortest distance across 2.51 Å (Be–Te, the film's atom first); contacts within 1.17 times their covalent radii and 0.7 Å of both atoms' shortest: Be–Te 3.8 per nm² at 2.51–2.62 Å, Se–Te 0.6 per nm² at 3.00 Å", "structure": {"cell_A": [[4.467, 5.95, 0.0], [-17.866, 11.901, 0.0], [0.0, 0.0, 53.76]], "symbols": "Te Te Te Te Te Te Te Te Te Te Te Te Te Te Te Te Te Te Te Te Te Te Te Te Te Te Te Te Te Te Te Te Te Te Te Te Te Te Te Te Te Te Te Te Te Te Te Te Te Te Te Te Te Te Te Te Te Te Te Te Te Te Te Te Te Te Te Te Te Te Te Te Te Te Te Te Te Te Te Te Te Te Te Te Te Te Te Te Te Te Te Te Te Te Te Te Te Te Te Te Te Te Te Te Te Te Te Te Be Se Se Be Be Se Se Be Be Se Se Be Be Se Se Be Be Se Se Be Be Se Se Be Be Se Se Be Be Se Se Be Be Se Se Be Be Se Se Be Be Se Se Be Be Se Se Be Be Se Se Be Be Se Se Be Be Se Se Be Be Se Se Be Be Se Se Be Be Se Se Be Be Se Se Be Be Se Se Be Be Se Se Be Be Se Se Be Be Se Se Be Be Se Se Be Be Se Se Be Be Se Se Be Be Se Se Be Be Se Se Be Be Se Se Be Be Se Se Be Be Se Se Be Be Se Se Be Be Se Se Be Be Se Se Be Be Se Se Be Be Se Se Be Be Se Se Be Be Se Se Be Be Se Se Be Be Se Se Be Be Se Se Be Be Se Se Be", "substrate_atoms": 108, "positions_from_the_learned_potential_A": [[-10.65, 11.79, 6.99], [-12.33, 13.8, 7.9], [-10.58, 15.78, 9.02], [-12.83, 11.89, 10.91], [-10.12, 13.88, 11.93], [-12.81, 15.87, 12.95], [-10.57, 11.9, 14.77], [-12.35, 13.88, 15.79], [-10.57, 15.87, 16.82], [-12.81, 11.9, 18.64], [-10.12, 13.88, 19.66], [-12.81, 15.87, 20.69], [-10.57, 11.9, 22.5], [-12.35, 13.88, 23.53], [-10.57, 15.84, 24.5], [-12.93, 11.92, 26.35], [-10.29, 14.15, 27.96], [-12.78, 16.09, 28.75], [-6.18, 5.84, 6.99], [-7.86, 7.85, 7.9], [-6.12, 9.83, 9.02], [-8.36, 5.94, 10.91], [-5.65, 7.93, 11.93], [-8.34, 9.92, 12.95], [-6.11, 5.95, 14.77], [-7.88, 7.93, 15.79], [-6.11, 9.92, 16.82], [-8.34, 5.95, 18.64], [-5.65, 7.93, 19.66], [-8.34, 9.92, 20.69], [-6.11, 5.95, 22.5], [-7.88, 7.93, 23.53], [-6.18, 9.96, 24.56], [-8.51, 6.07, 26.58], [-5.74, 7.93, 27.5], [-8.46, 9.8, 28.66], [-6.18, 11.79, 6.99], [-7.86, 13.8, 7.9], [-10.58, 9.83, 9.02], [-8.36, 11.89, 10.91], [-10.12, 7.93, 11.93], [-12.81, 9.92, 12.95], [-6.11, 11.9, 14.77], [-7.88, 13.88, 15.79], [-10.57, 9.92, 16.82], [-8.34, 11.9, 18.64], [-10.12, 7.93, 19.66], [-12.81, 9.92, 20.69], [-6.11, 11.9, 22.5], [-7.88, 13.88, 23.53], [-10.62, 9.94, 24.55], [-8.66, 11.94, 26.88], [-10.44, 7.95, 27.65], [-12.7, 10.17, 28.52], [-1.72, 5.84, 6.99], [-3.4, 7.85, 7.9], [-1.65, 9.83, 9.02], [-3.89, 5.94, 10.91], [-1.18, 7.93, 11.93], [-3.87, 9.92, 12.95], [-1.64, 5.95, 14.77], [-3.42, 7.93, 15.79], [-1.64, 9.92, 16.82], [-3.87, 5.95, 18.64], [-1.18, 7.93, 19.66], [-3.87, 9.92, 20.69], [-1.64, 5.95, 22.5], [-3.42, 7.93, 23.53], [-1.67, 9.94, 24.56], [-3.96, 6.11, 26.27], [-1.3, 7.83, 27.37], [-3.81, 9.87, 28.39], [-15.12, 11.79, 6.99], [1.07, 1.9, 7.9], [2.82, 3.88, 9.02], [-17.29, 11.89, 10.91], [-14.58, 13.88, 11.93], [0.59, 3.97, 12.95], [-15.04, 11.9, 14.77], [1.05, 1.98, 15.79], [2.83, 3.97, 16.82], [-17.27, 11.9, 18.64], [-14.58, 13.88, 19.66], [0.59, 3.97, 20.69], [-15.04, 11.9, 22.5], [1.05, 1.98, 23.53], [2.85, 3.98, 24.57], [-17.15, 11.99, 26.63], [-14.89, 13.63, 27.47], [0.57, 3.89, 28.3], [2.75, 5.84, 6.99], [1.07, 7.85, 7.9], [-1.65, 3.88, 9.02], [0.57, 5.94, 10.91], [-1.18, 1.98, 11.93], [-3.87, 3.97, 12.95], [2.83, 5.95, 14.77], [1.05, 7.93, 15.79], [-1.64, 3.97, 16.82], [0.59, 5.95, 18.64], [-1.18, 1.98, 19.66], [-3.87, 3.97, 20.69], [2.83, 5.95, 22.5], [1.05, 7.93, 23.53], [-1.66, 3.98, 24.55], [0.56, 5.97, 26.36], [-1.39, 1.99, 27.46], [-3.82, 3.88, 28.11], [-8.33, 13.63, 46.77], [-9.53, 12.03, 46.76], [-12.35, 14.26, 46.77], [-7.96, 11.16, 45.41], [-10.95, 13.14, 45.42], [-9.82, 14.62, 44.12], [-12.07, 11.66, 44.12], [-8.34, 13.64, 42.8], [-10.57, 10.66, 42.81], [-9.46, 12.15, 41.55], [-12.43, 14.13, 41.55], [-7.97, 11.16, 40.24], [-10.95, 13.14, 40.24], [-9.83, 14.63, 38.97], [-12.06, 11.65, 38.97], [-8.34, 13.64, 37.66], [-10.57, 10.66, 37.66], [-9.46, 12.15, 36.39], [-12.43, 14.13, 36.39], [-7.97, 11.16, 35.07], [-10.95, 13.14, 35.08], [-9.83, 14.62, 33.84], [-12.07, 11.66, 33.8], [-8.36, 13.61, 32.51], [-10.57, 10.68, 32.48], [-9.39, 12.1, 31.23], [-12.48, 14.17, 31.17], [-10.76, 13.36, 30.33], [3.58, 5.7, 46.77], [2.38, 4.09, 46.76], [-0.44, 6.32, 46.77], [-13.92, 15.12, 45.41], [0.96, 5.21, 45.42], [2.09, 6.69, 44.12], [-0.16, 3.73, 44.12], [3.57, 5.71, 42.8], [1.34, 2.73, 42.81], [2.45, 4.22, 41.55], [-0.52, 6.2, 41.55], [-13.92, 15.12, 40.24], [0.96, 5.21, 40.24], [2.08, 6.69, 38.97], [-0.15, 3.72, 38.97], [3.57, 5.7, 37.66], [1.34, 2.73, 37.66], [2.45, 4.22, 36.39], [-0.52, 6.2, 36.39], [-13.93, 15.12, 35.07], [0.96, 5.19, 35.07], [2.08, 6.68, 33.84], [-0.15, 3.71, 33.83], [3.55, 5.72, 32.48], [1.33, 2.68, 32.49], [2.52, 4.13, 31.26], [-0.64, 6.29, 31.22], [0.76, 4.96, 30.55], [-13.54, 12.64, 46.77], [-14.74, 11.03, 46.76], [0.3, 1.36, 46.77], [-13.18, 10.16, 45.41], [-16.16, 12.15, 45.42], [-15.04, 13.63, 44.12], [-12.81, 16.62, 44.12], [-13.55, 12.65, 42.8], [-11.32, 15.62, 42.81], [-14.67, 11.16, 41.55], [0.22, 1.24, 41.55], [-13.18, 10.17, 40.24], [-16.16, 12.15, 40.24], [-15.04, 13.64, 38.97], [-12.81, 16.61, 38.97], [-13.55, 12.64, 37.66], [-11.32, 15.62, 37.66], [-14.67, 11.16, 36.39], [0.22, 1.24, 36.39], [-13.18, 10.17, 35.07], [-16.16, 12.14, 35.07], [-15.04, 13.63, 33.83], [-12.83, 16.61, 33.82], [-13.6, 12.62, 32.49], [-11.32, 15.6, 32.52], [-14.6, 11.07, 31.27], [0.16, 1.29, 31.17], [-16.39, 11.74, 30.47], [-2.37, 9.66, 46.77], [-3.58, 8.06, 46.76], [-6.4, 10.29, 46.77], [-2.01, 7.19, 45.41], [-4.99, 9.17, 45.42], [-3.87, 10.66, 44.12], [-6.11, 7.69, 44.12], [-2.39, 9.67, 42.8], [-4.62, 6.69, 42.81], [-3.5, 8.18, 41.55], [-6.48, 10.17, 41.55], [-2.01, 7.19, 40.24], [-4.99, 9.17, 40.24], [-3.87, 10.66, 38.97], [-6.11, 7.69, 38.97], [-2.39, 9.67, 37.66], [-4.62, 6.69, 37.66], [-3.5, 8.18, 36.39], [-6.48, 10.17, 36.39], [-2.02, 7.19, 35.07], [-4.99, 9.18, 35.06], [-3.87, 10.68, 33.81], [-6.11, 7.7, 33.81], [-2.36, 9.67, 32.48], [-4.64, 6.68, 32.49], [-3.41, 8.1, 31.23], [-6.57, 10.29, 31.26], [-4.83, 9.46, 30.6], [-1.63, 4.7, 46.77], [-2.83, 3.1, 46.76], [-5.65, 5.33, 46.77], [-1.26, 2.23, 45.41], [-4.25, 4.22, 45.42], [-3.13, 5.7, 44.12], [-0.9, 8.68, 44.12], [-1.64, 4.71, 42.8], [0.59, 7.69, 42.81], [-2.76, 3.22, 41.55], [-5.74, 5.21, 41.55], [-1.27, 2.23, 40.24], [-4.25, 4.22, 40.24], [-3.13, 5.7, 38.97], [-0.9, 8.68, 38.97], [-1.64, 4.71, 37.66], [0.59, 7.69, 37.66], [-2.76, 3.22, 36.39], [-5.74, 5.21, 36.39], [-1.27, 2.23, 35.07], [-4.25, 4.21, 35.07], [-3.14, 5.71, 33.83], [-0.9, 8.68, 33.83], [-1.64, 4.73, 32.51], [0.58, 7.66, 32.52], [-2.64, 3.12, 31.29], [-5.83, 5.27, 31.19], [-4.21, 4.22, 30.52], [-7.58, 8.67, 46.77], [-8.79, 7.07, 46.76], [-11.61, 9.3, 46.77], [-7.22, 6.2, 45.41], [-10.2, 8.18, 45.42], [-9.08, 9.66, 44.12], [-6.86, 12.65, 44.12], [-7.6, 8.68, 42.8], [-5.36, 11.65, 42.81], [-8.71, 7.19, 41.55], [-11.69, 9.17, 41.55], [-7.22, 6.2, 40.24], [-10.2, 8.18, 40.24], [-9.09, 9.67, 38.97], [-6.85, 12.64, 38.97], [-7.6, 8.68, 37.66], [-5.36, 11.65, 37.66], [-8.71, 7.19, 36.39], [-11.69, 9.17, 36.39], [-7.22, 6.21, 35.07], [-10.2, 8.2, 35.08], [-9.08, 9.68, 33.81], [-6.84, 12.66, 33.83], [-7.59, 8.68, 32.48], [-5.34, 11.73, 32.49], [-8.58, 7.14, 31.15], [-11.71, 9.16, 31.23], [-10.15, 8.16, 30.23]], "relaxed_positions_A": [[-10.65, 11.79, 6.99], [-12.33, 13.8, 7.9], [-10.58, 15.78, 9.02], [-12.83, 11.89, 10.91], [-10.12, 13.88, 11.93], [-12.81, 15.87, 12.95], [-10.57, 11.9, 14.77], [-12.35, 13.88, 15.79], [-10.57, 15.87, 16.82], [-12.81, 11.9, 18.64], [-10.12, 13.88, 19.66], [-12.81, 15.87, 20.69], [-10.57, 11.9, 22.5], [-12.35, 13.88, 23.53], [-10.56, 15.88, 24.52], [-12.92, 11.87, 26.38], [-10.4, 14.08, 27.83], [-12.81, 16.01, 28.71], [-6.18, 5.84, 6.99], [-7.86, 7.85, 7.9], [-6.12, 9.83, 9.02], [-8.36, 5.94, 10.91], [-5.65, 7.93, 11.93], [-8.34, 9.92, 12.95], [-6.11, 5.95, 14.77], [-7.88, 7.93, 15.79], [-6.11, 9.92, 16.82], [-8.34, 5.95, 18.64], [-5.65, 7.93, 19.66], [-8.34, 9.92, 20.69], [-6.11, 5.95, 22.5], [-7.88, 7.93, 23.53], [-6.13, 9.95, 24.55], [-8.47, 6.05, 26.57], [-5.94, 7.89, 27.42], [-8.48, 9.81, 28.58], [-6.18, 11.79, 6.99], [-7.86, 13.8, 7.9], [-10.58, 9.83, 9.02], [-8.36, 11.89, 10.91], [-10.12, 7.93, 11.93], [-12.81, 9.92, 12.95], [-6.11, 11.9, 14.77], [-7.88, 13.88, 15.79], [-10.57, 9.92, 16.82], [-8.34, 11.9, 18.64], [-10.12, 7.93, 19.66], [-12.81, 9.92, 20.69], [-6.11, 11.9, 22.5], [-7.88, 13.88, 23.53], [-10.61, 9.95, 24.54], [-8.57, 11.89, 26.8], [-10.53, 7.95, 27.63], [-12.8, 10.02, 28.55], [-1.72, 5.84, 6.99], [-3.4, 7.85, 7.9], [-1.65, 9.83, 9.02], [-3.89, 5.94, 10.91], [-1.18, 7.93, 11.93], [-3.87, 9.92, 12.95], [-1.64, 5.95, 14.77], [-3.42, 7.93, 15.79], [-1.64, 9.92, 16.82], [-3.87, 5.95, 18.64], [-1.18, 7.93, 19.66], [-3.87, 9.92, 20.69], [-1.64, 5.95, 22.5], [-3.42, 7.93, 23.53], [-1.64, 9.94, 24.53], [-3.99, 6.07, 26.27], [-1.35, 7.83, 27.3], [-3.85, 9.84, 28.29], [-15.12, 11.79, 6.99], [1.07, 1.9, 7.9], [2.82, 3.88, 9.02], [-17.29, 11.89, 10.91], [-14.58, 13.88, 11.93], [0.59, 3.97, 12.95], [-15.04, 11.9, 14.77], [1.05, 1.98, 15.79], [2.83, 3.97, 16.82], [-17.27, 11.9, 18.64], [-14.58, 13.88, 19.66], [0.59, 3.97, 20.69], [-15.04, 11.9, 22.5], [1.05, 1.98, 23.53], [2.85, 3.97, 24.53], [-17.18, 11.93, 26.54], [-14.93, 13.57, 27.41], [0.48, 3.85, 28.27], [2.75, 5.84, 6.99], [1.07, 7.85, 7.9], [-1.65, 3.88, 9.02], [0.57, 5.94, 10.91], [-1.18, 1.98, 11.93], [-3.87, 3.97, 12.95], [2.83, 5.95, 14.77], [1.05, 7.93, 15.79], [-1.64, 3.97, 16.82], [0.59, 5.95, 18.64], [-1.18, 1.98, 19.66], [-3.87, 3.97, 20.69], [2.83, 5.95, 22.5], [1.05, 7.93, 23.53], [-1.63, 3.97, 24.53], [0.56, 5.92, 26.36], [-1.41, 1.92, 27.38], [-3.86, 3.88, 28.08], [-8.35, 13.63, 46.74], [-9.56, 12.03, 46.73], [-12.37, 14.26, 46.74], [-7.99, 11.16, 45.38], [-10.97, 13.14, 45.39], [-9.85, 14.63, 44.09], [-12.09, 11.66, 44.09], [-8.37, 13.64, 42.77], [-10.6, 10.66, 42.78], [-9.48, 12.15, 41.52], [-12.46, 14.13, 41.52], [-7.99, 11.16, 40.21], [-10.97, 13.14, 40.21], [-9.85, 14.63, 38.94], [-12.09, 11.65, 38.94], [-8.36, 13.64, 37.63], [-10.6, 10.66, 37.63], [-9.48, 12.15, 36.36], [-12.46, 14.13, 36.36], [-7.99, 11.16, 35.04], [-10.97, 13.14, 35.05], [-9.85, 14.62, 33.8], [-12.09, 11.66, 33.76], [-8.39, 13.6, 32.49], [-10.57, 10.71, 32.46], [-9.39, 12.1, 31.15], [-12.5, 14.17, 31.12], [-10.78, 13.36, 30.29], [3.56, 5.7, 46.74], [2.35, 4.09, 46.73], [-0.46, 6.32, 46.74], [-13.94, 15.12, 45.38], [0.94, 5.21, 45.39], [2.06, 6.69, 44.09], [-0.18, 3.73, 44.09], [3.55, 5.71, 42.77], [1.31, 2.73, 42.78], [2.43, 4.22, 41.52], [-0.55, 6.2, 41.52], [-13.95, 15.13, 40.21], [0.94, 5.21, 40.21], [2.06, 6.7, 38.94], [-0.18, 3.72, 38.94], [3.55, 5.7, 37.63], [1.31, 2.73, 37.63], [2.43, 4.22, 36.36], [-0.55, 6.2, 36.36], [-13.95, 15.13, 35.04], [0.94, 5.2, 35.04], [2.06, 6.69, 33.79], [-0.17, 3.7, 33.77], [3.54, 5.73, 32.44], [1.32, 2.67, 32.45], [2.53, 4.13, 31.19], [-0.66, 6.31, 31.16], [0.77, 4.99, 30.6], [-13.56, 12.64, 46.74], [-14.77, 11.04, 46.73], [0.28, 1.37, 46.74], [-13.2, 10.17, 45.38], [-16.18, 12.15, 45.39], [-15.06, 13.63, 44.09], [-12.84, 16.62, 44.09], [-13.58, 12.65, 42.77], [-11.34, 15.62, 42.78], [-14.69, 11.16, 41.52], [0.2, 1.24, 41.52], [-13.2, 10.17, 40.21], [-16.18, 12.15, 40.21], [-15.06, 13.64, 38.94], [-12.83, 16.61, 38.94], [-13.58, 12.65, 37.63], [-11.34, 15.62, 37.63], [-14.69, 11.16, 36.36], [0.2, 1.24, 36.36], [-13.2, 10.17, 35.05], [-16.19, 12.14, 35.05], [-15.06, 13.63, 33.78], [-12.84, 16.61, 33.77], [-13.62, 12.62, 32.46], [-11.33, 15.61, 32.49], [-14.61, 11.06, 31.21], [0.15, 1.29, 31.1], [-16.39, 11.76, 30.42], [-2.4, 9.67, 46.74], [-3.6, 8.06, 46.73], [-6.42, 10.29, 46.74], [-2.03, 7.19, 45.38], [-5.01, 9.18, 45.39], [-3.89, 10.66, 44.09], [-6.14, 7.7, 44.09], [-2.41, 9.67, 42.77], [-4.64, 6.7, 42.78], [-3.53, 8.18, 41.52], [-6.5, 10.17, 41.52], [-2.04, 7.19, 40.21], [-5.01, 9.18, 40.21], [-3.9, 10.66, 38.94], [-6.13, 7.69, 38.94], [-2.41, 9.67, 37.63], [-4.64, 6.7, 37.63], [-3.53, 8.18, 36.36], [-6.5, 10.17, 36.36], [-2.04, 7.19, 35.04], [-5.01, 9.18, 35.03], [-3.89, 10.67, 33.77], [-6.14, 7.7, 33.77], [-2.39, 9.66, 32.45], [-4.67, 6.68, 32.46], [-3.44, 8.07, 31.17], [-6.59, 10.29, 31.18], [-4.85, 9.42, 30.55], [-1.65, 4.71, 46.74], [-2.86, 3.1, 46.73], [-5.67, 5.33, 46.74], [-1.29, 2.23, 45.38], [-4.27, 4.22, 45.39], [-3.15, 5.7, 44.09], [-0.93, 8.69, 44.09], [-1.67, 4.72, 42.77], [0.57, 7.69, 42.78], [-2.78, 3.22, 41.52], [-5.76, 5.21, 41.52], [-1.29, 2.23, 40.21], [-4.27, 4.22, 40.21], [-3.15, 5.7, 38.94], [-0.92, 8.68, 38.94], [-1.66, 4.71, 37.63], [0.57, 7.69, 37.63], [-2.78, 3.22, 36.36], [-5.76, 5.21, 36.36], [-1.29, 2.23, 35.04], [-4.27, 4.22, 35.05], [-3.16, 5.71, 33.79], [-0.92, 8.68, 33.79], [-1.66, 4.73, 32.48], [0.56, 7.66, 32.49], [-2.65, 3.11, 31.23], [-5.87, 5.28, 31.14], [-4.24, 4.21, 30.56], [-7.61, 8.67, 46.74], [-8.81, 7.07, 46.73], [-11.63, 9.3, 46.74], [-7.24, 6.2, 45.38], [-10.22, 8.18, 45.39], [-9.1, 9.67, 44.09], [-6.88, 12.65, 44.09], [-7.62, 8.68, 42.77], [-5.39, 11.66, 42.78], [-8.74, 7.19, 41.52], [-11.71, 9.18, 41.52], [-7.25, 6.2, 40.21], [-10.23, 8.18, 40.21], [-9.11, 9.67, 38.94], [-6.88, 12.65, 38.94], [-7.62, 8.68, 37.63], [-5.39, 11.65, 37.63], [-8.74, 7.19, 36.36], [-11.71, 9.18, 36.36], [-7.24, 6.21, 35.04], [-10.22, 8.2, 35.05], [-9.11, 9.68, 33.76], [-6.87, 12.66, 33.79], [-7.62, 8.68, 32.43], [-5.36, 11.72, 32.46], [-8.61, 7.13, 31.09], [-11.73, 9.16, 31.21], [-10.24, 8.06, 30.23]], "largest_force_eV_per_A": 0.061}, "notes_on_the_results": {"warnings": ["The slab of BeSe carries a field, by which its levels are put 0.14 eV higher at the interface than in its middle. The values are less sure for that.", "BeSe's bare levels, and so the dipole, are those of its partly filled plane, and may be far from a real surface's. So may the line-up, where the crystals hardly bond."]}, "run_times": ["structure search with the learned potential PET-MAD and D3 (276 atoms): 446 s on 16 vCPUs (Intel Xeon).", "r²SCAN+rVV10 potentials and edges of a bulk crystal in our DFT code, 2 runs (2 to 3 atoms): 4 to 5 s each on 16 vCPUs (AMD EPYC, Intel Xeon).", "HSE06 band edges of a bulk crystal in our DFT code, 2 runs (2 to 3 atoms): 7 to 9 s each on 16 vCPUs (AMD EPYC).", "r²SCAN+rVV10 relaxation of a slab in our DFT code, 5 runs (108 to 276 atoms): 208 to 2,689 s each on 16 vCPUs (Intel Xeon).", "r²SCAN+rVV10 single point of a slab in our DFT code, 2 runs (276 atoms): 266 to 375 s each on 60 vCPUs (AMD EPYC, Intel Xeon).", "r²SCAN+rVV10 single point of a slab in our DFT code, 3 runs (108 to 168 atoms): 219 to 293 s each on 16 vCPUs (Intel Xeon)."]}